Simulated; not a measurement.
{"formula": "Hf4C2Te", "space_group": "R-3m", "property": "Bader charges", "method": {"name": "r²SCAN, with Bader's analysis of the density", "program": "our DFT code", "known_error": "In our tests on over 100 crystals, our DFT code's and VASP's mean charges of an element differed by 0.01 e in the median, and by about 0.3 e at most, in perchlorates, where our DFT code's match a calculation with all the electrons."}, "notes": ["Sites are numbered by element in the order of the structure's list, and are given only where an element's atoms differ by 0.05 e or more.", "A Bader charge is not an oxidation state: in a salt it's usually smaller, and in an alloy it also counts how the atoms share the space.", "Our own script averages the atoms' charges, and gives any maximum of the density on a bond between two like atoms of a non-metal or metalloid to those atoms.", "Electrons between the atoms, as in an electride, count as an atom's unless the density has a maximum there.", "The values leave out spin–orbit coupling."], "values": {"mean_charges_e": {"Hf": 1.42, "C": -2.29, "Te": -1.09}, "charges_of_unlike_sites_e": {"Hf1": 1.08, "Hf2": 1.75}, "mean_basin_volumes_Å3": {"Hf": 15.8, "C": 14.9, "Te": 27.3}}, "structure": {"cell": {"a": 3.417, "c": 35.68}, "sites": [["Hf", "6c", 0, 0, 0.1291], ["Hf", "6c", 0, 0, 0.2713], ["C", "6c", 0, 0, 0.4264], ["Te", "3a", 0, 0, 0]], "relaxed_in": "r²SCAN", "starting_structure": "a guess, made by putting other elements into a known structure and scaling its cell"}, "ground_state": {"method": "r²SCAN", "program": "our DFT code", "energy_above_hull_meV_per_atom": 112, "magnetic_order": "none"}, "run_times": {"this_property": ["Our DFT code, r²SCAN single point with Bader charges (7 atoms, 1,024 k-points): 31 s on 4 vCPUs (AMD EPYC)."]}}